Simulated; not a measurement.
{"property": "energy of slip along a plane", "host": "CuAl2", "host_structure": "C16", "slip": "slip by [0 0 1] on (1 1 0)", "series": ["The slip by [0 0 1] on (1 1 0) in C16 crystals", "Slip in C16 CuAl2"], "definition": "It's the generalised stacking-fault energy: the excess over the perfect crystal, for each unit of area, as the crystal above a plane slips on that below. Its highest value is the unstable fault energy, and isn't a dislocation's Peierls barrier. On the straight path the atoms and the cell relax only along the normal. Its second half mirrors its first. No atom relaxes along the vector, and the plane keeps its smallest cell, so a lower route may exist. This slip was chosen for its wide gap and short vector, and needn't be one that the crystal uses. Where the plane has unlike gaps between its layers of atoms, the curve is for one of them, which the structure shows.", "method": "r²SCAN, with plane waves and PAW, in a leaning periodic cell of 30 atoms with no vacuum, and one slip plane in its 21 Å. The learned potential PET-MAD mapped 187 shifts, up to 1.7 Å to either side of the straight path, in each of 2 gaps between atomic planes, and chose the gap. It found no route over 4% lower, and r²SCAN's top fell by under 2% when it was shaken and freed sideways. The plane waves faded out smoothly about a cutoff of 450 eV, with Gaussian smearing of 0.2 eV, and energies are taken to zero width. It was relaxed on 7×7×2 k-points, and its energy is on 12×12×2. The DFT code's search for lower electronic states ran on each final structure, and included magnetic ones. PBEsol, RPBE and LDA repeated the highest points as single points on r²SCAN's structures, at 360, 360 and 360 eV. The structures were scaled by 1.001 for PBEsol, 1.020 for RPBE and 0.991 for LDA, which brings the pure host to that functional's own volume. There is no spin–orbit coupling, and no vibration or temperature. Neighbours are listed out to 3.12 Å, or to 1.22 times the nearest one's distance if that is more.", "known_errors": "The energy of slip hasn't been checked against measurements. Cells half as long again moved six curves' tops by 0.3% on average. A search on a wider grid, with about four times the points, found no lower unbroken path for any of 20 curves drawn at random.", "geometry_r2SCAN": {"vector_in_the_printed_cells_ang": [-4.8, 0.0, 0.0], "its_length_ang": 4.8, "gap_between_the_atomic_planes_ang": 1.352}, "straight_path": {"highest_energy_mJ_per_m2": {"r2SCAN": 649, "PBEsol": 755, "RPBE": 621, "LDA": 766}, "its_share_of_the_vector": 0.33, "steepest_slope_r2SCAN_GPa": 6.19, "curve_r2SCAN": {"share_of_the_vector": [0.062, 0.125, 0.188, 0.25, 0.312, 0.33, 0.375, 0.438, 0.5], "energy_mJ_per_m2": [90.6, 267, 447, 587, 647, 649, 631, 580, 552], "restoring_stress_GPa": [4.96, 6.06, 5.45, 3.54, 0.8, 0.12, -1.16, -1.51, 0.0], "shortest_distance_across_the_plane_ang": ["Cu–Al 2.47", "Cu–Al 2.47", "Cu–Al 2.50", "Cu–Al 2.54", "Cu–Al 2.56", "Cu–Al 2.57", "Cu–Al 2.58", "Al–Al 2.58", "Al–Al 2.57"]}, "at_the_highest_point_r2SCAN": {"on_the_coarser_mesh_mJ_per_m2": 656, "nearest_inequivalent_atoms": [{"element": "Al", "height_ang": -2.25, "neighbours_ang": "4 Cu at 2.589, 1 Al at 2.677, 2 Al at 2.688, 4 Al at 3.052"}, {"element": "Cu", "height_ang": -1.38, "neighbours_ang": "2 Cu at 2.400, 2 Al at 2.461, 1 Al at 2.570, 2 Al at 2.589, 2 Al at 2.612"}, {"element": "Al", "height_ang": -1.04, "neighbours_ang": "4 Cu at 2.461, 2 Al at 2.614, 2 Al at 2.688, 2 Al at 2.865"}, {"element": "Al", "height_ang": 1.04, "neighbours_ang": "2 Cu at 2.506, 1 Cu at 2.570, 1 Al at 2.614, 1 Al at 2.703, 2 Al at 2.852, 2 Al at 3.019"}, {"element": "Al", "height_ang": 2.28, "neighbours_ang": "4 Cu at 2.573, 2 Al at 2.903, 4 Al at 3.019"}, {"element": "Cu", "height_ang": 3.1, "neighbours_ang": "2 Cu at 2.400, 2 Al at 2.506, 2 Al at 2.559, 2 Al at 2.568, 2 Al at 2.573"}], "cell_ang": [[4.8, 0.0, 0.0], [2.4, 4.244, 0.0], [0.816, 0.0, 21.525]], "atoms_ang": ["Al 2.400 3.473 0.634", "Al 2.400 0.770 0.634", "Al 4.800 2.122 1.967", "Cu 1.200 0.000 2.755", "Cu 3.600 0.000 2.755", "Al 2.400 2.122 3.511", "Al 4.800 3.473 4.872", "Al 4.800 0.770 4.872", "Al 2.400 2.122 6.188", "Cu 3.600 0.000 7.061", "Cu 1.200 0.000 7.061", "Al 4.800 2.122 7.399", "Al 5.616 3.473 9.482", "Al 0.816 0.770 9.482", "Al 3.216 2.122 10.718", "Cu 4.416 0.000 11.543", "Cu 2.016 0.000 11.543", "Al 5.616 2.122 12.351", "Al 3.216 3.473 13.668", "Al 3.216 0.770 13.668", "Al 5.616 2.122 15.034", "Cu 2.016 0.000 15.784", "Cu 4.416 0.000 15.784", "Al 3.216 2.122 16.556", "Al 5.616 3.473 17.912", "Al 5.616 0.770 17.912", "Al 3.216 2.122 19.253", "Cu 4.416 0.000 20.034", "Cu 2.016 0.000 20.034", "Al 5.616 2.122 20.793"]}}, "perfect_crystal_r2SCAN": {"space_group": "I4/mcm (140)", "unstrained_cell_to_which_the_indices_refer": {"a_ang": 6.002, "b_ang": 6.002, "c_ang": 4.8, "alpha": 90.0, "beta": 90.0, "gamma": 90.0}, "bulk_modulus_at_fixed_shape_and_sites_GPa": 114, "atoms": [{"element": "Al", "neighbours_ang": "4 Cu at 2.556, 1 Al at 2.703, 2 Al at 2.852, 4 Al at 3.068", "bader_charge_e": 1.05}, {"element": "Cu", "neighbours_ang": "2 Cu at 2.400, 8 Al at 2.556", "bader_charge_e": -2.11}]}, "run_times": ["r²SCAN relaxation of the perfect crystal, in the DFT code (6 atoms): 59 s on 8 vCPUs (AMD EPYC).", "a search of paths of slip on the learned potential PET-MAD (18 atoms): 62 s on 16 vCPUs (Intel Xeon).", "r²SCAN single points of the perfect crystal, in the DFT code (30 atoms): 245 s on 8 vCPUs (AMD EPYC).", "r²SCAN relaxations and single points along a slip, in the DFT code, 10 runs (30 atoms): 98 to 218 s each on 16 vCPUs (AMD EPYC).", "PBEsol search for the perfect crystal's volume, in the DFT code (6 atoms): 10 s on 8 vCPUs (AMD EPYC).", "PBEsol single points on r²SCAN's structures, in the DFT code (30 atoms): 74 s on 16 vCPUs (AMD EPYC).", "RPBE search for the perfect crystal's volume, in the DFT code (6 atoms): 20 s on 8 vCPUs (AMD EPYC).", "RPBE single points on r²SCAN's structures, in the DFT code (30 atoms): 63 s on 16 vCPUs (AMD EPYC).", "LDA search for the perfect crystal's volume, in the DFT code (6 atoms): 15 s on 8 vCPUs (AMD EPYC).", "LDA single points on r²SCAN's structures, in the DFT code (30 atoms): 68 s on 16 vCPUs (AMD EPYC)."]}